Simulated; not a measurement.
{"property": "nucleation of a metal on a surface: a small cluster, flat against heaped", "metal": "Cu", "atoms": 3, "substrate": "Ge(100)-(2×1), with one H on each dimer atom", "series": ["Cu clusters on Ge(100)-(2×1), with one H on each dimer atom, by the number of atoms", "Clusters of 3 atoms on Ge(100)-(2×1), with one H on each dimer atom, by the metal", "Clusters of 3 Cu atoms, by the substrate"], "slab": "The slab was cut from the bulk crystal, with 7 atomic layers and an H-capped back. The lowest 2 layers and their H are held. Its cell has 80 atoms.", "method": "Plane-wave PAW DFT, with a dipole correction, a 2×2 k-mesh shifted off Γ and 0.03 eV of Gaussian smearing, from which the energies are extrapolated to none. r²SCAN+rVV10 (cutoff 510 eV) chose the structures. PBEsol (510 eV) and rev-vdW-DF2 (510 eV) relaxed those again wherever they give a value, with no wider search. All are on r²SCAN+rVV10's lattice. In the DFT code each final energy had a search for lower electronic states with collinear spins, which doesn't try every magnetic order. There is no spin–orbit, zero-point or thermal term, and no vibrations were calculated. The free atom is in each method's lowest state, which needn't be the real atom's.", "search": "The learned potentials PET-MAD-S v1.6.0 and PET-OMat-S v1.0.0 (with D3) and a third one relaxed 434 random, grown and altered starts, some of them as deep as the lone adatom, and any that split or came within 4.3 Å of its periodic image was dropped. r²SCAN+rVV10 at 450 eV on a 1×1 k-mesh shifted off Γ began to relax 31 of their low structures, and went on with 7, of which 5 had the full settings. A potential also chose some of the relaxations' steps, but every structure here ends on DFT's own forces (at most 0.06 eV/Å, or 0.08 in the other relaxed methods).", "definitions": "A cluster is heaped if an atom sits on top of others, or stands over 1.2 Å above one and clearly further from the slab, so an upright one counts. Any other is called flat, and can be tilted, puckered or even three-dimensional. Either may be a saddle. One under which a bond of the slab has parted counts apart, as reacted. Reactions, alloying and defects weren't searched for. But for their difference, the energies are of the lower of flat and heaped, and a positive binding is a gain.", "known_errors": "This method missed our own marks against measurements. In r²SCAN+rVV10, dimers' binding on metals had a median error of 47% (0.09 eV; always guessing the measured median gives 34%), too strong in 6 of 14, with the right sign in 10 of 11 changes over 0.1 eV. Lone atoms' binding, nearly all on metals, had a median error of 26% (0.53 eV; always guessing the measured median gives 15%), too strong in 21 of 26, with the right sign in 48 of 62 changes over 0.1 eV. Whether the flat cluster of six is the lower gave the observed wetting in 50 of 59 pairs, and wrongly said 'wets' in 9 and 'does not wet' in 0, while guessing that metals alone are wetted gets 50. No nitride, silica or passivated face was among these. A search of twice the effort from another seed, on 25 random pairs of this sort, ended over 0.1 eV lower for 8 of 129 structures and as much higher for 1 (by at most 1.2 eV, or 11% of that one's binding against free atoms). It found 6 forms that the first hadn't, and missed 3. With a denser mesh (and a metal one layer thicker) or a wider sheet, the binding per atom of 12 clusters of four against free atoms moved by at most 0.09 eV (2%). Heaped less flat moved by at most 0.11 eV (10% of its mean size), but for one case whose new search missed the lowest heap, by 2.0 eV.", "doubts": ["Some of these results are doubtful; see the notes after them."], "note": "Its flat form's atoms differ in height by 1.6 Å, so that form isn't a level layer.", "energies_eV": {"heaped less flat, for the whole cluster (positive if flat is lower)": {"r²SCAN+rVV10": 0.0, "PBEsol": 0.01, "rev-vdW-DF2": 0.0}, "binding per atom, against lone adatoms": {"r²SCAN+rVV10": 0.6, "PBEsol": 0.44, "rev-vdW-DF2": 0.56}, "binding of the last atom, against a lone adatom": {"r²SCAN+rVV10": 0.91, "PBEsol": 0.76, "rev-vdW-DF2": 0.85}, "energy per atom over the bulk metal": {"r²SCAN+rVV10": 1.57, "PBEsol": 1.38, "rev-vdW-DF2": 1.34}, "binding per atom, against free atoms": {"r²SCAN+rVV10": 2.57, "PBEsol": 2.69, "rev-vdW-DF2": 2.26}}, "agreement_on_the_sign": {"heaped less flat, for the whole cluster (positive if flat is lower)": "too close to tell, as a value is within 0.05 eV of zero", "binding per atom, against lone adatoms": "all 3 methods agree"}, "reacted_over_the_lowest_intact_in_r²SCAN+rVV10_eV": -1.16, "structures_in_r²SCAN+rVV10": {"surface_cell_ang": [[11.31, 0.0], [0.0, 11.31]], "flat": {"shape": "planar", "raised_atoms": 0, "distances_between_neighbours_ang": [2.32, 2.32, 2.34], "each_atom's_nearest_in_the_slab_ang": ["H 1.63, Ge 2.39", "H 1.63, Ge 2.39", "Ge 2.34, Ge 2.37, Ge 2.37"], "heights_over_the_clean_slab's_highest_atom_but_H_ang": [1.3, 1.3, -0.34], "largest_move_of_a_slab_atom_but_H_ang": 0.24, "bader_charge_e": 0.2, "atoms'_Hirshfeld_moments_muB": [0.0, 0.0, 0.0], "moment_of_the_cell_muB": 0.0, "work_function_eV": 3.47, "binding_within_the_cluster_lifted_off_and_frozen_eV": 3.93, "binding_of_that_frozen_cluster_to_the_slab_eV": 3.78, "distance_to_its_periodic_image_ang": 9.8, "atoms_from_its_middle_ang": ["Cu -0.56 1.10 0.55", "Cu 1.10 -0.56 0.55", "Cu -0.54 -0.54 -1.09"], "nearest_slab_atoms_ang": ["H 2.66 -0.87 0.90", "H -0.87 2.66 0.90", "Ge -0.54 -0.54 -3.43", "Ge -2.09 1.06 -1.92", "Ge 1.06 -2.08 -1.92", "Ge 3.04 -1.16 -0.72", "Ge -1.17 3.04 -0.71", "H -0.32 -3.54 0.77", "H -3.54 -0.32 0.77"]}, "heaped": {"shape": "planar", "raised_atoms": 2, "distances_between_neighbours_ang": [2.32, 2.32, 2.33], "each_atom's_nearest_in_the_slab_ang": ["H 1.62, Ge 2.39", "H 1.63, Ge 2.39", "Ge 2.33, Ge 2.37, Ge 2.37"], "heights_over_the_clean_slab's_highest_atom_but_H_ang": [1.36, 1.36, -0.36], "largest_move_of_a_slab_atom_but_H_ang": 0.25, "bader_charge_e": 0.2, "atoms'_Hirshfeld_moments_muB": [0.0, 0.0, 0.0], "moment_of_the_cell_muB": 0.0, "work_function_eV": 3.45, "binding_within_the_cluster_lifted_off_and_frozen_eV": 3.93, "binding_of_that_frozen_cluster_to_the_slab_eV": 3.78, "distance_to_its_periodic_image_ang": 9.8, "atoms_from_its_middle_ang": ["Cu -0.58 1.07 0.57", "Cu 1.07 -0.58 0.57", "Cu -0.49 -0.49 -1.14"], "nearest_slab_atoms_ang": ["H -1.04 2.59 0.89", "H 2.59 -1.04 0.89", "Ge -0.65 -0.66 -3.46", "Ge -2.22 0.93 -1.94", "Ge 0.93 -2.22 -1.94", "Ge -1.31 2.92 -0.74", "Ge 2.92 -1.31 -0.74"]}, "reacted": {"shape": "planar", "distances_between_neighbours_ang": [2.38, 2.49, 2.49], "each_atom's_nearest_in_the_slab_ang": ["Ge 2.37, Ge 2.39, Ge 2.44", "Ge 2.38, Ge 2.58, Ge 2.59, Ge 2.61", "Ge 2.38, Ge 2.58, Ge 2.59, Ge 2.61"], "heights_over_the_clean_slab's_highest_atom_but_H_ang": [-0.21, -1.25, -1.25], "slab_bonds_parted": {"Ge–Ge": 2}, "largest_move_of_a_slab_atom_but_H_ang": 2.67, "bader_charge_e": 0.21, "atoms'_Hirshfeld_moments_muB": [0.0, 0.0, 0.0], "moment_of_the_cell_muB": 0.0, "work_function_eV": 4.74, "distance_to_its_periodic_image_ang": 9.2, "atoms_from_its_middle_ang": ["Cu 0.91 -0.91 0.69", "Cu -1.30 -0.39 -0.34", "Cu 0.39 1.30 -0.35"], "nearest_slab_atoms_ang": ["Ge -0.32 0.33 2.29", "Ge -2.67 -0.14 1.58", "Ge 0.14 2.67 1.57", "Ge 0.88 -0.88 -1.69", "Ge 2.48 -2.48 -0.30", "Ge -1.75 1.75 -1.72", "Ge -3.26 -2.08 -0.39", "Ge 2.08 3.26 -0.39"]}}, "lone_adatom": {"binding_against_the_free_atom_eV": {"r²SCAN+rVV10": 1.97, "PBEsol": 2.26, "rev-vdW-DF2": 1.69}, "in_r²SCAN+rVV10": {"each_atom's_nearest_in_the_slab_ang": ["Ge 2.46, Ge 2.47, Ge 2.47, Ge 2.48, Ge 2.48, Ge 2.75"], "heights_over_the_clean_slab's_highest_atom_but_H_ang": [-1.44], "largest_move_of_a_slab_atom_but_H_ang": 0.12, "bader_charge_e": 0.13, "atoms'_Hirshfeld_moments_muB": [0.0], "moment_of_the_cell_muB": 0.0, "work_function_eV": 3.53}}, "free_atom's_unpaired_electrons": {"r²SCAN+rVV10": 1.0, "PBEsol": 1.0, "rev-vdW-DF2": 1.0, "HSE06+D3(BJ)": 1.0}, "bulk_metal_cohesive_energy_eV": {"r²SCAN+rVV10": 4.14, "PBEsol": 4.08, "rev-vdW-DF2": 3.6}, "clean_slab_in_r²SCAN+rVV10": {"band_edges_from_the_vacuum_on_a_2x2_mesh_through_Gamma_eV": [-4.9, -3.54]}, "other_runs": "Those of the lone adatom, the clean slab and the other references are in this pair's record of two atoms, and each smaller cluster's in its own.", "notes_on_the_results": {"doubts": ["The lone adatom lies 1.4 Å below the slab's highest atom but H, and so in the surface or a hollow of it.", "In r²SCAN+rVV10 the lone adatom has sunk into the surface, while 2 of the 3 atoms of the cluster that the energies use lie over 1.5 Å higher. So its bindings against lone adatoms include the cost of bringing those up, and don't say how atoms bind when they meet on top of the surface.", "The lone adatom is only metastable. A separate search found one that stretches or opens a bond of the surface, and is more strongly bound by 0.13 eV in PBEsol (5% of its binding), 0.17 eV in r²SCAN+rVV10 (8% of its binding) and 0.28 eV in rev-vdW-DF2 (14% of its binding).", "With 2 and 3 Cu a reacted structure lies lower in r²SCAN+rVV10, so the intact ones that the energies use are only metastable."]}, "run_times": ["relaxations with a learned potential, and not DFT, 4 runs (83 atoms): 1 to 17 s each on one shared H100.", "search for a cluster's structures on the learned potential PET-MAD-S v1.6.0 (83 atoms): 319 s on 8 vCPUs (Intel Xeon).", "search for a cluster's structures on the learned potential PET-OMat-S v1.0.0 (83 atoms): 221 s on 8 vCPUs (Intel Xeon).", "r²SCAN+rVV10 points of a first look at a cluster, in the DFT code, 13 runs (83 atoms): 171 to 424 s each on 8 vCPUs (AMD EPYC 9755, Intel Xeon).", "r²SCAN+rVV10 points of a first look at a cluster (first steps chosen on PET-MAD-S v1.6.0, corrected to them), in the DFT code, 9 runs (83 atoms): 174 to 412 s each on 8 vCPUs (AMD EPYC, AMD EPYC 9755, Intel Xeon).", "r²SCAN+rVV10 points of a first look at a cluster (first steps chosen on PET-OMat-S v1.0.0, corrected to them), in the DFT code, 9 runs (83 atoms): 112 to 290 s each on 8 vCPUs (AMD EPYC, AMD EPYC 9755, Intel Xeon).", "r²SCAN+rVV10 points that relax a cluster (first steps chosen on PET-OMat-S v1.0.0, corrected to them), in the DFT code (83 atoms): 354 s on 8 vCPUs (AMD EPYC 9755).", "r²SCAN+rVV10 points that relax a cluster, in the DFT code, 2 runs (83 atoms): 357 to 374 s each on 8 vCPUs (AMD EPYC 9755, Intel Xeon).", "r²SCAN+rVV10 points that relax a cluster, with the search for lower states (first steps chosen on PET-OMat-S v1.0.0, corrected to them), in the DFT code (83 atoms): 688 s on 16 vCPUs (AMD EPYC 9755).", "r²SCAN+rVV10 points that relax a cluster, with the search for lower states (first steps chosen on PET-MAD-S v1.6.0, corrected to them), in the DFT code, 4 runs (83 atoms): 450 to 1,102 s each on 16 vCPUs (AMD EPYC, AMD EPYC 9755, Intel Xeon).", "search for a cluster's structures at the lone adatom's depth, on the learned potential PET-MAD-S v1.6.0 (83 atoms): 90 s on 16 vCPUs (Intel Xeon).", "search for a cluster's structures at the lone adatom's depth, on the learned potential PET-OMat-S v1.0.0 (83 atoms): 84 s on 16 vCPUs (Intel Xeon).", "r²SCAN+rVV10 points that relax a cluster (first steps chosen on PET-MAD-S v1.6.0, corrected to them), in the DFT code (83 atoms): 67 s on 8 vCPUs (AMD EPYC).", "PBEsol points that relax a cluster, with the search for lower states (first steps chosen on PET-OMat-S v1.0.0, corrected to them), in the DFT code (83 atoms): 194 s on 16 vCPUs (Intel Xeon).", "rev-vdW-DF2 points that relax a cluster, with the search for lower states (first steps chosen on PET-OMat-S v1.0.0, corrected to them), in the DFT code (83 atoms): 270 s on 16 vCPUs (Intel Xeon).", "r²SCAN+rVV10 single points of a cluster lifted off its slab, with the search for lower states, in the DFT code, 2 runs (3 atoms): 170 to 364 s each on 8 vCPUs (AMD EPYC 9755).", "PBEsol points that relax a cluster, with the search for lower states (first steps chosen on PET-MAD-S v1.6.0, corrected to them), in the DFT code (83 atoms): 193 s on 16 vCPUs (AMD EPYC).", "rev-vdW-DF2 points that relax a cluster, with the search for lower states (first steps chosen on PET-MAD-S v1.6.0, corrected to them), in the DFT code (83 atoms): 361 s on 16 vCPUs (AMD EPYC 9755)."]}